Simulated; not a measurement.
{"formula": "RhClF8", "space_group": "P-1", "property": "Bader charges", "method": {"name": "r²SCAN+rVV10, with Bader's analysis of the density", "program": "our DFT code", "known_error": "In our tests on over 100 crystals, our DFT code's and VASP's mean charges of an element differed by 0.01 e in the median, and by about 0.3 e at most, in perchlorates, where our DFT code's match a calculation with all the electrons."}, "notes": ["Sites are numbered by element in the order of the structure's list, and are given only where an element's atoms differ by 0.05 e or more.", "A Bader charge is not an oxidation state: in a salt it's usually smaller, and in an alloy it also counts how the atoms share the space.", "Our own script averages the atoms' charges, and gives any maximum of the density on a bond between two like atoms of a non-metal or metalloid to those atoms.", "The remaining notes are on the crystal's structure and ground state.", "Without a U, the gap in r²SCAN+rVV10 of a compound with moments on an open d shell can be several times too narrow.", "r²SCAN+rVV10 can choose the wrong magnetic order, or give one to a crystal that really has none."], "caution": "The crystal's structure or ground state is in some doubt; see the notes after the results.", "values": {"mean_charges_e": {"Rh": 2.27, "Cl": 1.44, "F": -0.46}, "charges_of_unlike_sites_e": {"F1": -0.51, "F2": -0.52, "F3": -0.51, "F4": -0.45, "F5": -0.51, "F6": -0.47, "F7": -0.38, "F8": -0.37}, "mean_basin_volumes_Å3": {"Rh": 9.6, "Cl": 13.6, "F": 13.8}}, "structure": {"cell": {"a": 5.287, "b": 5.377, "c": 9.739, "alpha": 80.6, "beta": 78.12, "gamma": 87.87}, "sites": [["Rh", "1a", 0, 0, 0], ["Rh", "1b", 0, 0, 0.5], ["Cl", "2i", 0.3162, 0.6133, 0.2477], ["F", "2i", 0.1083, 0.6696, 0.0712], ["F", "2i", -0.0202, 0.7357, 0.3934], ["F", "2i", 0.2178, 0.1346, 0.0968], ["F", "2i", 0.1378, 0.7782, 0.6282], ["F", "2i", 0.3281, 0.0833, 0.3894], ["F", "2i", 0.2681, 1.0165, 0.8456], ["F", "2i", 0.5358, 0.4213, 0.6229], ["F", "2i", 0.4507, 0.4937, 0.8598]], "relaxed_in": "r²SCAN+rVV10", "starting_structure": "a guess, made by putting other elements into another crystal's structure, and relaxing or resizing it with learned potentials"}, "ground_state": {"method": "r²SCAN+rVV10", "program": "our DFT code", "energy_above_hull_meV_per_atom": 0, "magnetic_order": "antiferromagnetic"}, "notes_on_the_results": {"notes": ["The remaining notes are on the crystal's structure and ground state.", "The crystal's relaxation moved far from the starting structure.", "The ground state leaves out spin–orbit coupling, which is strong on Rh, and can change or remove the moments, and with them the order and any gap."]}, "run_times": {"this_property": ["Our DFT code, r²SCAN+rVV10 single point with Bader charges (40 atoms, 96 k-points, spin-polarised): 84 s on 16 vCPUs (Intel Xeon)."]}}